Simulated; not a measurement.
{"material": "amorphous Al₇₁La₂₄Si₅ oxide", "family": "silicate, aluminate and oxynitride glasses", "design": {"Al": 71, "Mg": 0, "Sr": 0, "La": 24, "Y": 0, "Sc": 0, "Ta": 0, "Ti": 0, "nitrogen": 0}, "nominal_atomic_percent": {"Al": 28.12, "La": 9.51, "Si": 1.98, "O": 60.4}, "method": "One small cell of this glass, which a learned potential quenched from the melt. r²SCAN in the DFT code relaxed the atoms without spin, in a cell whose volume the potential had set, and HSE06 was run on the result. A gap lies between a cell's highest filled and lowest empty levels at Γ, so tail and defect states count. The formation energy is from the elements' crystals and O₂ and N₂ molecules, with no correction. The quench is many orders of magnitude faster than any real melt's, and the glass has no hydrogen or pores, so a deposited film may be denser or lighter. This composition may crystallise or unmix when it is really melted.", "check_against_measurements": "None of these values has been checked against measurements.", "atoms_in_the_cell": {"Al": 22, "La": 8, "O": 47, "Si": 1}, "shows_crystalline_order": false, "formation_energy_ev_per_atom": -3.296, "r2scan_gap_ev": 4.138, "hse06_gap_ev": 5.19, "relaxation": {"converged": true, "steps": 8, "energy_change_ev": -0.074, "largest_force_left_ev_per_angstrom": 0.04}, "structure_from_the_learned_potential": {"cubic_cell_side_angstrom": 10.116, "positions_angstrom": {"Al": [[0.711, 5.157, 9.884], [9.817, 8.116, 8.862], [2.603, 0.912, 9.528], [10.088, 5.06, 2.665], [4.385, 6.825, 2.678], [0.907, 2.079, 6.843], [4.915, 1.139, 8.01], [9.886, 2.136, 3.849], [1.825, 6.609, 4.643], [2.837, 4.997, 7.41], [3.639, 3.656, 10.056], [6.964, 4.956, 3.409], [5.014, 2.719, 2.474], [6.774, 8.157, 8.513], [4.842, 9.861, 1.667], [7.522, 1.254, 1.66], [4.704, 6.294, 9.71], [2.09, 2.411, 2.529], [0.224, 9.391, 3.665], [3.638, 3.046, 5.692], [0.119, 2.066, 10.052], [7.648, 0.559, 8.739]], "La": [[7.776, 7.729, 1.607], [5.358, 6.488, 5.781], [7.255, 2.749, 6.024], [1.926, 8.168, 1.395], [3.448, 0.05, 4.597], [7.347, 3.884, 9.671], [2.513, 8.342, 7.499], [9.16, 5.893, 6.459]], "O": [[3.342, 0.201, 8.0], [5.816, 3.659, 3.694], [3.887, 6.492, 8.152], [1.038, 0.356, 6.262], [2.304, 4.608, 9.189], [6.35, 2.516, 1.29], [9.955, 6.37, 8.935], [2.167, 3.306, 6.717], [3.005, 2.517, 4.142], [6.586, 2.013, 8.305], [9.761, 2.544, 5.581], [3.352, 6.182, 3.915], [7.464, 5.097, 5.075], [4.259, 8.586, 2.758], [0.958, 1.624, 8.577], [7.135, 7.209, 7.113], [8.628, 0.567, 7.239], [4.763, 1.748, 6.249], [1.592, 8.358, 4.181], [8.549, 1.34, 0.088], [1.02, 0.878, 3.428], [1.577, 1.661, 0.879], [4.678, 1.038, 2.828], [3.503, 9.874, 0.535], [6.066, 6.46, 3.039], [8.394, 1.655, 3.107], [9.811, 3.752, 10.071], [9.763, 8.699, 2.171], [8.326, 5.159, 2.286], [5.087, 4.606, 9.818], [8.273, 8.821, 9.312], [0.83, 5.896, 1.36], [6.074, 9.77, 8.386], [1.146, 8.851, 9.479], [4.291, 4.524, 6.407], [0.597, 3.401, 2.876], [3.492, 3.299, 1.677], [3.777, 6.632, 1.036], [0.297, 5.88, 4.184], [1.854, 6.16, 6.396], [8.15, 4.145, 7.54], [3.914, 2.156, 9.238], [9.104, 9.456, 4.888], [6.239, 7.142, 9.843], [4.167, 8.437, 5.87], [9.964, 8.336, 7.109], [6.631, 9.811, 1.473]], "Si": [[9.656, 9.771, 6.365]]}}, "structure_relaxed_by_dft": {"cubic_cell_side_angstrom": 10.116, "positions_angstrom": {"Al": [[0.697, 5.148, 9.886], [9.808, 8.075, 8.873], [2.626, 0.937, 9.532], [10.085, 5.059, 2.651], [4.389, 6.831, 2.668], [0.897, 2.063, 6.843], [4.912, 1.16, 8.001], [9.907, 2.099, 3.84], [1.83, 6.582, 4.634], [2.833, 5.002, 7.404], [3.636, 3.684, 10.055], [6.973, 4.965, 3.4], [5.033, 2.742, 2.456], [6.778, 8.152, 8.516], [4.832, 9.878, 1.669], [7.53, 1.276, 1.656], [4.693, 6.304, 9.7], [2.113, 2.454, 2.53], [0.22, 9.358, 3.696], [3.618, 3.052, 5.7], [0.131, 2.067, 10.062], [7.642, 0.557, 8.741]], "La": [[7.765, 7.734, 1.611], [5.349, 6.499, 5.776], [7.267, 2.741, 5.985], [1.94, 8.165, 1.433], [3.445, 0.051, 4.598], [7.359, 3.883, 9.629], [2.506, 8.362, 7.477], [9.165, 5.901, 6.429]], "O": [[3.352, 0.217, 8.008], [5.835, 3.663, 3.691], [3.884, 6.513, 8.141], [1.042, 0.339, 6.282], [2.295, 4.624, 9.184], [6.365, 2.538, 1.278], [9.883, 6.322, 8.934], [2.152, 3.301, 6.731], [2.975, 2.526, 4.159], [6.588, 2.019, 8.281], [9.765, 2.513, 5.561], [3.359, 6.191, 3.902], [7.473, 5.112, 5.067], [4.254, 8.597, 2.755], [0.965, 1.629, 8.587], [7.135, 7.194, 7.124], [8.634, 0.555, 7.257], [4.744, 1.748, 6.239], [1.603, 8.342, 4.206], [8.55, 1.34, 0.083], [1.026, 0.835, 3.433], [1.599, 1.682, 0.887], [4.646, 1.07, 2.805], [3.496, 9.872, 0.532], [6.071, 6.474, 3.033], [8.39, 1.666, 3.114], [9.801, 3.745, 10.098], [9.738, 8.661, 2.21], [8.325, 5.191, 2.276], [5.089, 4.617, 9.794], [8.276, 8.806, 9.323], [0.842, 5.89, 1.354], [6.078, 9.77, 8.399], [1.148, 8.753, 9.513], [4.287, 4.524, 6.409], [0.585, 3.387, 2.868], [3.505, 3.347, 1.683], [3.777, 6.634, 1.031], [0.287, 5.88, 4.17], [1.844, 6.148, 6.388], [8.191, 4.114, 7.5], [3.926, 2.179, 9.251], [9.102, 9.456, 4.915], [6.235, 7.141, 9.848], [4.189, 8.449, 5.867], [9.958, 8.322, 7.124], [6.627, 9.835, 1.494]], "Si": [[9.661, 9.76, 6.39]]}}, "run_times": ["a learned potential's quench at 7 K/ps in LAMMPS, 4 melts to a run, 4 runs (399 atoms): 2,987 to 3,043 s each on 4 vCPUs (Intel Xeon).", "a learned potential's quench of 6 small cells in LAMMPS (81 atoms): 216 s on 4 vCPUs (AMD EPYC).", "r²SCAN relaxation, 6 runs (78 to 81 atoms): 21 to 95 s each on 16 vCPUs (AMD EPYC, Intel Xeon).", "r²SCAN single point, 6 runs (78 to 81 atoms): 9 to 14 s each on 16 vCPUs (Intel Xeon).", "HSE06 single point, 6 runs (78 to 81 atoms): 18 to 53 s each on 16 vCPUs (Intel Xeon)."]}